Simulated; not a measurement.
{"material": "amorphous Sb₂₃Si₉Ge₇Se₃₄.₂S₂₆.₈", "family": "chalcogenide glasses", "design": {"Ge": 7, "As": 0, "Sb": 23, "Si": 9, "Ga": 0, "chalcogens": {"Se": 56, "S": 44}}, "nominal_atomic_percent": {"Sb": 23, "Si": 9, "Ge": 7, "Se": 34.16, "S": 26.84}, "method": "One small cell of this glass, which a learned potential quenched from the melt. r²SCAN-D3 in the DFT code relaxed the atoms without spin, in a cell whose volume the potential had set, and HSE06 was run on the result. A gap lies between a cell's highest filled and lowest empty levels at Γ. The gap without tail states leaves about four orbitals per hundred atoms out of each band. The formation energy is from the elements' crystals, with no correction. The quench is many orders of magnitude faster than any real melt's, and the glass has no hydrogen or pores, so a deposited film may be denser or lighter. This composition may crystallise or unmix when it is really melted. In tests r²SCAN-D3 lowered the potential's resting cells by 20 to 75 meV/atom, so the potential's structures are approximate.", "check_against_measurements": "None of these values has been checked against measurements.", "atoms_in_the_cell": {"Ge": 6, "S": 21, "Sb": 18, "Se": 27, "Si": 7}, "shows_crystalline_order": false, "formation_energy_ev_per_atom": -0.274, "r2scan_gap_ev": 0.866, "r2scan_gap_without_tail_states_ev": 1.867, "hse06_gap_ev": 1.211, "hse06_gap_without_tail_states_ev": 2.33, "relaxation": {"converged": true, "steps": 30, "energy_change_ev": -2.399, "largest_force_left_ev_per_angstrom": 0.066}, "structure_from_the_learned_potential": {"cubic_cell_side_angstrom": 13.353, "positions_angstrom": {"Ge": [[9.747, 6.858, 0.735], [2.665, 11.584, 5.78], [4.186, 2.391, 9.55], [2.049, 5.853, 5.541], [8.834, 7.819, 10.762], [11.99, 11.928, 10.093]], "S": [[4.633, 11.781, 6.849], [4.7, 2.128, 7.393], [6.661, 11.661, 3.518], [0.924, 5.224, 0.037], [6.61, 8.156, 3.95], [2.236, 10.701, 9.268], [9.103, 9.752, 5.707], [0.285, 0.088, 10.501], [4.641, 5.456, 8.233], [2.55, 3.753, 5.007], [11.391, 1.302, 7.784], [4.503, 5.755, 13.226], [10.306, 6.299, 10.132], [3.746, 7.264, 5.362], [12.479, 2.278, 4.314], [8.786, 3.702, 12.098], [6.266, 2.903, 1.143], [1.144, 6.024, 7.619], [7.515, 6.2, 0.817], [9.505, 8.73, 12.703], [5.772, 9.326, 0.836]], "Sb": [[10.818, 5.099, 12.223], [4.409, 3.315, 12.917], [5.505, 7.703, 8.737], [13.339, 7.189, 1.256], [11.816, 3.478, 6.501], [0.404, 0.092, 1.185], [7.539, 0.628, 4.065], [8.817, 1.818, 7.789], [0.953, 3.661, 3.119], [7.971, 10.157, 1.506], [5.517, 11.132, 12.591], [1.528, 11.221, 11.524], [11.742, 1.797, 10.323], [11.022, 8.532, 4.763], [9.917, 1.345, 0.82], [12.628, 13.124, 3.877], [0.367, 9.434, 8.322], [4.902, 6.465, 3.348]], "Se": [[5.946, 3.169, 10.832], [9.456, 3.488, 2.25], [3.782, 0.105, 9.949], [2.263, 1.613, 2.106], [8.056, 13.124, 6.457], [2.233, 8.337, 0.743], [8.94, 9.671, 9.269], [6.449, 4.712, 4.458], [4.975, 1.188, 4.106], [9.775, 6.332, 4.014], [1.709, 0.217, 6.625], [2.174, 3.59, 10.051], [4.39, 12.996, 0.708], [2.977, 11.327, 3.442], [11.313, 7.449, 7.128], [12.56, 10.064, 11.452], [12.041, 11.352, 7.82], [9.299, 3.448, 5.868], [2.508, 7.305, 10.613], [6.628, 7.015, 10.943], [10.112, 13.173, 10.793], [10.275, 12.912, 2.773], [7.895, 12.014, 13.065], [7.737, 6.714, 7.249], [12.365, 2.13, 0.354], [0.287, 6.506, 3.948], [1.322, 9.655, 5.898]], "Si": [[7.921, 4.139, 0.67], [4.799, 12.607, 2.93], [2.705, 5.596, 9.068], [9.256, 8.467, 7.369], [2.556, 6.469, 12.778], [3.761, 0.208, 7.655], [7.671, 6.591, 4.868]]}}, "structure_relaxed_by_dft": {"cubic_cell_side_angstrom": 13.353, "positions_angstrom": {"Ge": [[10.032, 6.649, 0.722], [2.579, 11.384, 5.918], [4.512, 2.178, 9.591], [1.431, 6.379, 5.573], [8.654, 7.808, 10.686], [12.151, 12.462, 10.381]], "S": [[4.633, 11.444, 6.865], [4.932, 1.839, 7.421], [6.723, 11.639, 3.339], [0.906, 5.454, 12.918], [6.428, 8.206, 3.998], [2.248, 10.554, 9.441], [9.003, 9.79, 5.607], [0.658, 0.282, 10.722], [4.695, 5.163, 8.05], [2.496, 4.506, 4.505], [11.307, 1.34, 7.357], [4.449, 5.485, 0.072], [10.089, 6.24, 10.0], [3.491, 7.518, 5.666], [12.715, 2.604, 4.476], [8.961, 3.334, 12.264], [6.398, 2.75, 1.172], [1.068, 5.486, 7.85], [7.796, 6.022, 0.789], [9.535, 8.546, 12.669], [5.847, 9.171, 0.852]], "Sb": [[10.811, 4.896, 11.916], [4.627, 3.07, 12.843], [5.408, 7.467, 8.551], [0.04, 7.631, 0.571], [10.985, 3.814, 7.049], [0.686, 0.253, 1.417], [7.491, 0.502, 4.259], [8.756, 1.366, 7.964], [0.758, 3.92, 2.847], [8.124, 9.949, 1.136], [5.358, 10.967, 12.615], [1.651, 11.532, 11.594], [11.786, 2.519, 9.683], [10.887, 8.404, 4.515], [10.071, 1.14, 1.052], [12.878, 0.209, 4.094], [0.157, 9.553, 8.633], [4.401, 6.572, 3.647]], "Se": [[6.27, 3.084, 10.794], [9.55, 3.303, 2.434], [4.194, 13.21, 10.021], [2.406, 2.029, 2.071], [7.876, 12.767, 6.595], [2.566, 8.434, 0.321], [8.829, 9.679, 9.207], [6.155, 4.775, 4.488], [4.902, 1.032, 4.216], [9.583, 6.17, 4.1], [1.872, 0.112, 6.816], [2.444, 3.251, 10.133], [4.299, 12.826, 0.784], [2.893, 11.246, 3.538], [11.335, 7.646, 6.996], [12.54, 10.609, 11.838], [11.991, 11.629, 8.193], [8.583, 3.335, 6.283], [2.889, 7.106, 10.364], [6.444, 7.107, 10.947], [10.34, 0.605, 10.765], [10.57, 12.901, 3.079], [7.818, 11.798, 12.726], [7.765, 6.719, 7.204], [12.419, 2.043, 0.49], [0.061, 7.19, 3.056], [0.961, 9.662, 6.133]], "Si": [[8.106, 3.951, 0.796], [4.767, 12.485, 3.02], [2.779, 5.224, 8.992], [9.237, 8.567, 7.267], [2.76, 6.435, 12.587], [3.955, 13.283, 7.724], [7.436, 6.586, 4.804]]}}, "run_times": ["a learned potential's quench at 0.5 K/ps in LAMMPS, 4 melts to a run, 4 runs (399 to 401 atoms): 4,468 to 4,706 s each on 4 vCPUs (Intel Xeon).", "a learned potential's quench of 6 small cells in LAMMPS (79 atoms): 231 s on 4 vCPUs (AMD EPYC).", "r²SCAN-D3 relaxation, 6 runs (77 to 79 atoms): 190 to 430 s each on 16 vCPUs (AMD EPYC, Intel Xeon).", "r²SCAN-D3 single point, 6 runs (77 to 79 atoms): 10 to 22 s each on 16 vCPUs (AMD EPYC, Intel Xeon).", "HSE06 single point, 6 runs (77 to 79 atoms): 26 to 43 s each on 16 vCPUs (AMD EPYC, Intel Xeon)."]}